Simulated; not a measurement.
{"material": "I4/mmm Pt₂Si(112) on Ia-3 La₂O₃(110)", "family": "metals on semiconductors and insulators", "design": {"substrate": "La2O3 Ia-3", "film": "Pt2Si", "fit": 1}, "method": "One abrupt interface between two stoichiometric slabs in vacuum, at 0 K, with the film strained to the substrate. Indices are on the axes of each space group's standard setting. Each crystal was relaxed beforehand in r²SCAN+rVV10 in VASP. The learned potential PET-MAD ranked its faces and endings, and with D3 chose the arrangement, and but for magnetic metals and some other magnets set the film's thinning and inner displacements and each slab's far face, which DFT holds as they are. r²SCAN+rVV10 in our DFT code (PAW, 480 eV, dipole correction) relaxed up to 6 Å on each side of the interface, and the same atoms of each slab alone, for up to three pairs of endings. The values are those of the pair with the highest work of separation less the cost of its two cuts, which is the potential's less what the bare slabs gain in DFT. Band edges are those of the unstrained bulk crystals in HSE06, plus any spin–orbit shift from r²SCAN in VASP, lined up by the atoms' potentials in each slab's middle, and followed to the interface along any field there.", "check_against_measurements": {"summary": "The barriers were compared with published measurements on 249 pairs, whatever face was measured and with a pair's two barriers related by its measured gap, and were 0.45 eV off for electrons and 0.53 for holes (root mean square), with the largest misses on wide gaps. Their differences between two substrates under one metal beat predicting none, though for electrons only narrowly without the gaps of over 5 eV, but those between two metals on one substrate didn't: they were 0.44 eV off against 0.38, though 70% of those measured at 0.2 eV or more had the right sign. The works were compared with those of 62 pairs, mostly from liquid drops on ceramics or glass and then raised by 28% (the median by which the solid metals' calculated surface energies exceed their liquids' measured surface tensions), and were 0.76 J/m² too high on average, most of all on nitrides, SiC and diamond, and their differences were worse than predicting none (1.04 against 0.54 J/m²). The dipole is unchecked. Where two metals' barriers were calculated to differ by 0.65 eV or more, the measured difference was typically a third of that, so a ranking of metals is the calculation's, and may not hold in real contacts. The 25 electron barriers that were calculated at 0.6 eV or less, with 1.5 eV or more for holes, were 0.5 eV too low on average. About a fifth of the library was added after this comparison: most of its magnets, ordered alloys and semimetals, every crystal of over 24 atoms, and those with Pr, Nd or a noble gas. Eleven electron barriers with those metals, seven of them Cr's, were then 0.77 eV off, or 0.43 without Cr on BN, which was 2.2 eV too low. Three more were stopped unfinished.", "properties": {"electron barrier": {"bar": "missed, with an error in a change of substrate of 0.63 eV, against a bar of 0.40 and 1.31 for predicting no change", "least_change_taken_as_resolved": "0.65 eV"}, "hole barrier": {"bar": "missed, with an error in a change of substrate of 0.80 eV, against a bar of 0.40 and 1.71 for predicting no change", "least_change_taken_as_resolved": "0.8 eV"}}, "failed": {"a barrier's change between two metals on one substrate": "an error of 0.44 eV, against a bar of 0.40 and 0.38 for predicting no change", "work of separation": "an error in a change of 1.04 J/m², against a bar of 0.45 and 0.54 for predicting no change"}}, "known_limit": "Against measurements of liquid metals on crystals with a gap, this method's works of separation did worse than predicting no change. They are those of ideal, clean faces, and can be many times the measured ones, above all on diamond, SiC and nitrides.", "warnings": ["Only those faces of La₂O₃ that have small cells were tried, so it may have one of lower energy.", "Nothing tests how far the two crystals would react in time, or whether this interface could be grown. Other faces, endings or oxygen contents can give very different values."], "substrate": {"formula": "La2O3", "space_group": "Ia-3", "lattice_lengths_A": [11.335, 11.335, 11.335], "face": "(110)", "cells_in_the_ending": 1, "outer_planes_before_relaxing": "LaO₃, La₃O₃ at 0.4 Å, La₃O₄ at 2.2 Å, LaO₂ at 2.5 Å", "on_the_relaxed_bare_face": "each element's outermost atom lies at a depth of 0.0 Å for O and 0.1 Å for La", "hse06_gap_eV": 4.91, "r2scan_rvv10_gap_without_spin_orbit_coupling_eV": 3.78, "spin_orbit_coupling_included": true, "bare_ionisation_energy_eV": 5.17, "bare_electron_affinity_eV": 0.26}, "film": {"formula": "Pt2Si", "space_group": "I4/mmm", "lattice_lengths_A": [3.938, 3.938, 5.954], "face": "(112)", "cells_in_the_ending": 1, "outer_planes_before_relaxing": "Pt₂Si, Pt₂Si at 2.0 Å", "on_the_relaxed_bare_face": "each element's outermost atom lies at a depth of 0.0 Å for Si and 0.1 Å for Pt", "note": "The lattice lengths are the unstrained crystal's, and the bare levels the strained film's.", "bare_work_function_eV": 5.35}, "fit": "4 cells of Pt₂Si(112) on 1 of La₂O₃(110), with [20-1] along [1-1-1], in 90.8 Å² and 172 atoms; the film is strained by +1.8% and −1.7% in the plane and +0.2% along its normal", "values": {"electron_barrier_eV": 2.62, "hole_barrier_eV": 2.29, "work_of_separation_J_per_m2": 1.5, "shortest_distance_across_A": 1.64, "interface_dipole_eV": 2.47}, "standard_errors": {}, "definitions": {"electron_barrier_eV": "The substrate's conduction edge less the Fermi level.", "hole_barrier_eV": "The Fermi level less the substrate's valence edge.", "work_of_separation_J_per_m2": "The energy to part the interface into two relaxed slabs, with the film still strained.", "shortest_distance_across_A": "The shortest distance between an atom of the substrate and one of the film.", "interface_dipole_eV": "How far joining raises the film's levels against the substrate's, from where a common vacuum level puts them."}, "search": ["the learned potential PET-MAD, with D3's dispersion, relaxed 32 placings of 2 pairs of endings, and has a work of separation of 1.57 J/m² for this one", "La₂O₃ ends, before relaxing and in one cell of its face, in LaO₃, La₃O₃ at 0.4 Å, La₃O₄ at 2.2 Å, LaO₂ at 2.5 Å", "Pt₂Si ends, before relaxing and in one cell of its face, in Pt₂Si, Pt₂Si at 2.0 Å"], "other_endings": ["in the same DFT with La₂O₃ ending in La₃O₄, LaO₂ at 0.4 Å, LaO₃ at 2.0 Å, La₃O₃ at 2.4 Å, which ranks 0.27 J/m² behind: electron barrier 2.58 eV, hole barrier 2.33 eV, dipole +2.64 eV and work of separation 1.24 J/m², with a bare ionisation energy of 5.04 eV for La₂O₃ and Pt–O nearest across (its joined cell's furthest atom, of O, moved 0.62 Å)"], "bonding": "shortest distance across 1.64 Å (Si–O, the film's atom first); contacts within 1.17 times their covalent radii and 0.7 Å of both atoms' shortest: Si–O 2.2 per nm² at 1.64 Å, Pt–La 8.8 per nm² at 3.01–3.52 Å", "structure": {"cell_A": [[9.816, 0.0, 0.0], [-3.272, 9.255, 0.0], [0.0, 0.0, 44.8]], "symbols": "La O O O La La O O O La O La O O La La O O La O La O O O La La O O O La O La O O La La O O La O La O O O La La O O O La O La O O La La O O La O La O O O La La O O O La O La O O La La O O La O La O O O La La O O O La O La O O La La O O La O Pt Pt Si Pt Pt Si Pt Pt Si Pt Pt Si Pt Pt Si Pt Pt Si Pt Pt Si Pt Pt Si Pt Pt Si Pt Pt Si Pt Pt Si Pt Pt Si Pt Pt Si Pt Pt Si Pt Pt Si Pt Pt Si Pt Pt Si Pt Pt Si Pt Pt Si Pt Pt Si Pt Pt Si Pt Pt Si Pt Pt Si Pt Pt Si", "substrate_atoms": 100, "positions_from_the_learned_potential_A": [[1.87, 5.61, 6.99], [5.87, 8.56, 7.09], [5.57, 0.93, 7.04], [4.21, 5.54, 7.18], [4.71, 3.2, 7.23], [-1.84, 7.83, 7.2], [6.94, 3.51, 7.49], [2.18, 3.46, 7.4], [-0.43, 5.98, 7.28], [7.86, 1.27, 7.4], [-0.83, 9.18, 8.71], [4.75, 7.07, 8.79], [2.24, 6.88, 8.87], [-0.58, 2.4, 9.02], [-1.57, 4.6, 9.01], [1.6, 9.25, 9.06], [7.16, 6.83, 9.11], [4.27, 2.35, 9.35], [1.77, 2.19, 9.33], [7.27, 0.12, 9.36], [-1.45, 7.96, 10.9], [7.11, 3.47, 10.94], [4.34, 5.98, 10.93], [-0.54, 5.66, 11.05], [1.82, 6.04, 11.1], [8.34, 1.43, 11.1], [2.22, 3.69, 11.18], [0.87, 8.36, 11.24], [0.89, 0.88, 11.25], [4.74, 3.62, 11.31], [4.17, 9.25, 12.78], [7.99, 4.76, 12.86], [-2.49, 7.17, 12.87], [4.06, 2.02, 12.99], [4.91, 6.94, 13.08], [1.64, 2.31, 13.08], [-0.78, 2.61, 13.17], [2.49, 6.72, 13.29], [1.82, 9.12, 13.31], [5.65, 4.64, 13.38], [8.37, 1.02, 14.86], [2.38, 3.73, 14.93], [-0.9, 5.52, 14.94], [1.04, 0.95, 15.02], [-1.82, 7.83, 15.09], [4.72, 3.21, 15.09], [0.55, 8.24, 15.16], [5.5, 7.94, 15.23], [5.99, 1.17, 15.24], [1.45, 5.92, 15.32], [5.76, 4.56, 16.79], [1.45, 2.45, 16.86], [8.77, 2.27, 16.88], [2.72, 7.07, 17.0], [4.91, 0.0, 17.09], [-1.64, 4.63, 17.09], [3.82, 2.18, 17.18], [-2.23, 6.98, 17.3], [5.09, 6.81, 17.32], [0.78, 4.7, 17.39], [5.09, 3.34, 18.87], [0.55, 8.09, 18.94], [1.04, 1.32, 18.95], [5.99, 1.01, 19.03], [8.37, 1.42, 19.09], [1.82, 6.05, 19.09], [5.5, 8.3, 19.16], [7.44, 3.73, 19.24], [4.17, 5.53, 19.25], [-1.82, 8.23, 19.32], [0.91, 4.61, 20.76], [4.7, 0.12, 20.91], [4.04, 2.53, 20.84], [7.34, 6.64, 20.99], [1.63, 2.3, 21.12], [4.91, 6.95, 21.12], [2.49, 7.25, 21.13], [9.02, 2.09, 21.25], [-1.43, 4.52, 21.31], [-0.91, 9.25, 21.33], [1.83, 5.68, 22.88], [5.59, 8.37, 22.95], [5.59, 0.95, 22.99], [4.31, 5.58, 22.97], [4.73, 3.27, 23.05], [-1.84, 7.8, 23.16], [7.08, 3.62, 23.08], [2.31, 3.31, 23.21], [-0.53, 5.77, 23.25], [8.0, 1.31, 23.26], [2.57, 0.15, 24.45], [4.73, 7.05, 24.91], [2.37, 7.23, 24.5], [-0.39, 2.6, 24.51], [8.16, 4.59, 25.01], [1.55, 9.22, 25.09], [6.91, 6.44, 24.73], [4.37, 2.64, 25.37], [1.7, 2.13, 25.18], [7.45, 0.28, 25.44], [5.36, 4.2, 37.7], [6.95, 6.44, 37.7], [4.52, 6.48, 37.81], [5.35, 7.63, 35.73], [3.71, 5.31, 35.73], [4.53, 3.0, 35.82], [5.36, 4.14, 33.74], [7.0, 6.46, 33.74], [4.54, 6.46, 33.75], [5.36, 7.6, 31.75], [3.73, 5.3, 31.74], [4.54, 2.99, 31.72], [5.37, 4.13, 29.75], [7.01, 6.45, 29.77], [4.56, 6.44, 29.67], [5.4, 7.72, 27.85], [3.82, 5.27, 27.69], [4.61, 3.01, 26.96], [8.64, 1.88, 37.7], [0.41, 4.13, 37.7], [7.79, 4.17, 37.81], [-1.2, 5.32, 35.73], [6.98, 3.0, 35.73], [7.8, 0.68, 35.82], [8.63, 1.83, 33.74], [0.45, 4.15, 33.74], [7.82, 4.14, 33.75], [-1.18, 5.29, 31.75], [7.0, 2.99, 31.74], [7.82, 0.67, 31.71], [8.62, 1.85, 29.75], [0.46, 4.14, 29.77], [7.81, 4.13, 29.65], [-1.08, 5.42, 27.83], [6.99, 2.98, 27.7], [7.77, 0.68, 27.01], [2.09, 6.51, 37.7], [3.68, 8.76, 37.7], [1.25, 8.79, 37.81], [5.35, 0.69, 35.73], [0.43, 7.62, 35.73], [1.26, 5.31, 35.82], [2.08, 6.45, 33.74], [3.72, 8.78, 33.74], [1.27, 8.77, 33.75], [5.36, 0.67, 31.75], [0.46, 7.62, 31.74], [1.27, 5.3, 31.73], [2.12, 6.45, 29.75], [3.74, 8.76, 29.77], [1.28, 8.78, 29.69], [5.45, 0.84, 27.91], [0.46, 7.64, 27.77], [1.36, 5.36, 27.67], [-1.18, 8.82, 37.7], [3.68, 1.82, 37.7], [1.25, 1.85, 37.81], [2.07, 3.0, 35.73], [0.43, 0.68, 35.73], [-2.01, 7.63, 35.82], [-1.19, 8.77, 33.74], [3.72, 1.83, 33.74], [1.27, 1.83, 33.75], [2.08, 2.99, 31.76], [0.45, 0.68, 31.74], [-2.0, 7.61, 31.73], [-1.19, 8.79, 29.75], [3.71, 1.83, 29.8], [1.26, 1.84, 29.67], [2.26, 3.12, 27.88], [0.34, 0.67, 27.77], [-2.0, 7.67, 27.67]], "relaxed_positions_A": [[1.87, 5.61, 6.99], [5.87, 8.56, 7.09], [5.57, 0.93, 7.04], [4.21, 5.54, 7.18], [4.71, 3.2, 7.23], [-1.84, 7.83, 7.2], [6.94, 3.51, 7.49], [2.18, 3.46, 7.4], [-0.43, 5.98, 7.28], [7.86, 1.27, 7.4], [-0.83, 9.18, 8.71], [4.75, 7.07, 8.79], [2.24, 6.88, 8.87], [-0.58, 2.4, 9.02], [-1.57, 4.6, 9.01], [1.6, 9.25, 9.06], [7.16, 6.83, 9.11], [4.27, 2.35, 9.35], [1.77, 2.19, 9.33], [7.27, 0.12, 9.36], [-1.45, 7.96, 10.9], [7.11, 3.47, 10.94], [4.34, 5.98, 10.93], [-0.54, 5.66, 11.05], [1.82, 6.04, 11.1], [8.34, 1.43, 11.1], [2.22, 3.69, 11.18], [0.87, 8.36, 11.24], [0.89, 0.88, 11.25], [4.74, 3.62, 11.31], [4.17, 9.25, 12.78], [7.99, 4.76, 12.86], [-2.49, 7.17, 12.87], [4.06, 2.02, 12.99], [4.91, 6.94, 13.08], [1.64, 2.31, 13.08], [-0.78, 2.61, 13.17], [2.49, 6.72, 13.29], [1.82, 9.12, 13.31], [5.65, 4.64, 13.38], [8.37, 1.02, 14.86], [2.38, 3.73, 14.93], [-0.9, 5.52, 14.94], [1.04, 0.95, 15.02], [-1.82, 7.83, 15.09], [4.72, 3.21, 15.09], [0.55, 8.24, 15.16], [5.5, 7.94, 15.23], [5.99, 1.17, 15.24], [1.45, 5.92, 15.32], [5.76, 4.56, 16.79], [1.45, 2.45, 16.86], [8.77, 2.27, 16.88], [2.72, 7.07, 17.0], [4.91, 0.0, 17.09], [-1.64, 4.63, 17.09], [3.82, 2.18, 17.18], [-2.23, 6.98, 17.3], [5.09, 6.81, 17.32], [0.78, 4.7, 17.39], [5.09, 3.34, 18.87], [0.55, 8.09, 18.94], [1.04, 1.32, 18.95], [5.99, 1.01, 19.03], [8.37, 1.42, 19.09], [1.82, 6.05, 19.09], [5.5, 8.3, 19.16], [7.44, 3.73, 19.24], [4.17, 5.53, 19.25], [-1.82, 8.23, 19.32], [0.9, 4.61, 20.8], [4.7, 0.12, 20.89], [4.05, 2.54, 20.88], [7.33, 6.65, 21.03], [1.63, 2.29, 21.11], [4.9, 6.95, 21.09], [2.49, 7.25, 21.16], [9.02, 2.08, 21.28], [-1.43, 4.51, 21.3], [-0.91, 9.25, 21.36], [1.83, 5.68, 22.88], [5.59, 8.36, 23.01], [5.59, 0.93, 23.05], [4.3, 5.58, 23.0], [4.73, 3.26, 23.06], [-1.84, 7.81, 23.16], [7.09, 3.62, 23.13], [2.3, 3.31, 23.26], [-0.53, 5.77, 23.3], [7.99, 1.31, 23.28], [2.56, 0.17, 24.51], [4.72, 7.05, 24.87], [2.36, 7.22, 24.55], [-0.41, 2.57, 24.61], [8.17, 4.6, 25.0], [1.55, 9.21, 25.09], [6.91, 6.46, 24.82], [4.39, 2.65, 25.44], [1.71, 2.15, 25.19], [7.43, 0.27, 25.5], [5.38, 4.2, 37.8], [6.96, 6.45, 37.8], [4.53, 6.49, 37.91], [5.36, 7.64, 35.83], [3.72, 5.32, 35.83], [4.54, 3.01, 35.92], [5.37, 4.15, 33.84], [7.01, 6.47, 33.84], [4.56, 6.46, 33.85], [5.37, 7.61, 31.82], [3.74, 5.31, 31.82], [4.55, 3.0, 31.8], [5.39, 4.14, 29.82], [7.02, 6.47, 29.82], [4.57, 6.45, 29.75], [5.4, 7.74, 27.92], [3.84, 5.27, 27.78], [4.63, 3.02, 27.03], [8.65, 1.89, 37.8], [0.42, 4.14, 37.8], [7.81, 4.17, 37.91], [-1.19, 5.32, 35.83], [6.99, 3.0, 35.83], [7.81, 0.69, 35.92], [8.64, 1.83, 33.84], [0.46, 4.16, 33.84], [7.83, 4.15, 33.85], [-1.18, 5.29, 31.83], [7.01, 3.0, 31.83], [7.83, 0.68, 31.79], [8.63, 1.86, 29.84], [0.48, 4.16, 29.83], [7.82, 4.15, 29.73], [-1.05, 5.44, 27.91], [7.0, 2.96, 27.81], [7.75, 0.65, 27.06], [2.1, 6.52, 37.8], [3.69, 8.77, 37.8], [1.26, 8.8, 37.91], [5.36, 0.7, 35.83], [0.45, 7.63, 35.83], [1.27, 5.32, 35.92], [2.09, 6.46, 33.84], [3.74, 8.78, 33.84], [1.28, 8.78, 33.85], [5.37, 0.68, 31.84], [0.47, 7.63, 31.82], [1.28, 5.31, 31.8], [2.13, 6.46, 29.81], [3.75, 8.79, 29.84], [1.29, 8.79, 29.79], [5.46, 0.86, 28.01], [0.46, 7.63, 27.88], [1.37, 5.36, 27.72], [-1.17, 8.83, 37.8], [3.69, 1.82, 37.8], [1.26, 1.86, 37.91], [2.09, 3.01, 35.83], [0.45, 0.69, 35.83], [-2.0, 7.63, 35.92], [-1.18, 8.78, 33.84], [3.74, 1.84, 33.84], [1.28, 1.84, 33.85], [2.08, 2.99, 31.84], [0.47, 0.68, 31.83], [-1.99, 7.62, 31.8], [-1.19, 8.8, 29.82], [3.73, 1.84, 29.88], [1.27, 1.85, 29.75], [2.3, 3.13, 27.98], [0.32, 0.67, 27.87], [-1.99, 7.68, 27.71]], "largest_force_eV_per_A": 0.055}, "run_times": ["structure search with the learned potential PET-MAD and D3 (172 atoms): 335 s on 16 vCPUs (AMD EPYC).", "r²SCAN+rVV10 potentials and edges of a bulk crystal in our DFT code (40 atoms): 14 s on 16 vCPUs (AMD EPYC).", "HSE06 band edges of a bulk crystal in our DFT code (40 atoms): 18 s on 60 vCPUs (AMD EPYC).", "r²SCAN+rVV10 relaxation of a slab in our DFT code, 5 runs (72 to 172 atoms): 61 to 1,437 s each on 16 vCPUs (AMD EPYC).", "r²SCAN+rVV10 single point of a slab in our DFT code, 2 runs (172 atoms): 392 to 451 s each on 60 vCPUs (Intel Xeon).", "r²SCAN+rVV10 single point of a slab in our DFT code, 3 runs (72 to 100 atoms): 65 to 244 s each on 16 vCPUs (AMD EPYC, Intel Xeon)."]}